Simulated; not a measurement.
{"formula": "CaHf4(PO4)6", "space_group": "R-3", "property": "effective masses", "method": {"name": "r²SCAN without spin–orbit coupling or phonons, as the bare bands' conductivity masses, averaged over each edge's carriers at 300 K", "program": "The DFT code and BoltzTraP2 26.3.1"}, "notes": ["A carrier's mass is the harmonic mean over directions.", "The distance to the next band is the least at one k-point, among the states within 0.1 eV of the edge.", "A density-of-states mass gives the effective density of states at 300 K, and can lie under the conductivity mass where a band isn't parabolic.", "Coordinates of k are in the reciprocal axes of the conventional cell.", "The remaining notes are on the crystal's structure and ground state.", "The gap in r²SCAN is typically 20 to 30% too narrow, by our tests."], "caution": "Some of these results are doubtful; see the notes after them.", "values": {"electron_mass_mₑ": 10, "electron_masses_by_direction_mₑ": {"in the ab plane": 13, "along c": 6.6}, "electron_density_of_states_mass_mₑ": 7.5, "effective_density_of_conduction_states_at_300_K_per_cm3": 5.2e+20, "conduction_bottom_at": "zone-boundary point k = (0, 0, 1.5)", "distance_to_the_next_conduction_band_eV": 0.19, "hole_mass_mₑ": 12, "hole_masses_by_direction_mₑ": {"in the ab plane": 8.8, "along c": 38}, "hole_density_of_states_mass_mₑ": 9.9, "effective_density_of_valence_states_at_300_K_per_cm3": 7.8e+20, "valence_top_at": "Γ", "distance_to_the_next_valence_band_eV": 0.01}, "structure": {"cell": {"a": 8.798, "c": 22.595}, "sites": [["Ca", "3a", 0, 0, 0], ["Hf", "6c", 0, 0, 0.1482], ["Hf", "6c", 0, 0, 0.3602], ["P", "18f", 0.0096, 0.2923, 0.7474], ["O", "18f", 0.0064, 0.1958, 0.8043], ["O", "18f", 0.0097, 0.8282, 0.9162], ["O", "18f", 0.0438, 0.2131, 0.4088], ["O", "18f", 0.0456, 0.2099, 0.6938]], "relaxed_in": "r²SCAN", "starting_structure": "a guess, made by putting other elements into another crystal's structure, and relaxing or resizing it with learned potentials"}, "ground_state": {"method": "r²SCAN", "program": "dft", "energy_above_hull_meV_per_atom": 0, "magnetic_order": "none"}, "notes_on_the_results": {"notes": ["The valence band comes within 0.02 eV of its top at the zone-boundary point k = (0, 0, 1.5) too."], "on_the_method": {"known_error": "We have no test on bands as narrow as its electrons' and holes', whose masses depend strongly on the functional, and whose real carriers often hop as small polarons."}}, "run_times": {"this_property": ["r²SCAN single point with band energies, 5 runs (35 atoms, 25 k-points): from 9 s (bands at 6 k-points) to 90 s (bands at 320 k-points) on 16 vCPUs (AMD EPYC), summing to 4.1 min.", "r²SCAN single point with band energies (35 atoms, 25 k-points, bands at 1 k-point): 17 s on 4 vCPUs (AMD EPYC).", "BoltzTraP2, band interpolation and Boltzmann transport (35 atoms, 12 bands, 140 irreducible k-points): 6 s on 4 vCPUs (Intel Xeon).", "Together these used 67 vCPU-minutes."]}}